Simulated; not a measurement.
{"formula": "FrSbF6", "space_group": "R-3", "property": "orbital make-up of the electronic states", "method": {"name": "r²SCAN, with Löwdin's projections of the states", "program": "our DFT code", "known_error": "In our tests on 61 crystals, our DFT code and VASP agreed within 0.05 eV on a centre and 1 point on a share nine times in ten, but another choice of orbitals often changes a share by 10 to 60% of itself, and typically moves a centre by 0.1 eV, or by 0.3 for an early metal's d and 0.7 for a metal's p."}, "notes": ["Our DFT code projects the states on free atoms' orbitals, made orthogonal by Löwdin's method, and our own script averages over energy, so counts and shares are approximate.", "A shell's centre is the mean energy of the middle 80% of its filled states, over all its element's atoms, and its marks are the means around their 10% and 90% points. Its count includes its share of the bonds, so a formally empty shell has one too.", "What a shell has below the lowest energy that is counted, as in the 2s bands of N, O and F, is left out, so its count can be short.", "Energies are from the valence-band top, and states are counted down to −12 eV, or −17 for Sb 5s. A shell may have gaps between its marks, so its centre is a mean and needn't be a level. Weight in a distant band can pull a mark far out, and the centre too.", "The shares of the highest filled and the lowest empty state are means over any states that are degenerate with them. Those within 0.3 eV can differ, since a flatter band nearby can outweigh that state.", "The rest of the states lies in shells that aren't named, such as most elements' outer s, or in no orbital, as between the atoms. At the lowest empty state it is so large that the named shells are a poor description. Most metals' empty p shells aren't projected on, so their neighbours' counts and shares take in part of that weight.", "These states are calculated without spin–orbit coupling, which would split Sb 5p.", "The remaining notes are on the crystal's structure and ground state.", "Nearly all the compounds of Fr from which the hull is built are copies of like elements' compounds, so a missing competing phase is likelier than usual.", "The gap of a halide in r²SCAN is typically 25 to 35% too narrow, by our tests.", "With spin–orbit coupling a gap in r²SCAN is usually too narrow, so it needn't be nearer the real one than the gap without."], "structure": {"cell": {"a": 7.986, "c": 8.267}, "sites": [["Fr", "3a", 0, 0, 0], ["Sb", "3b", 0, 0, 0.5], ["F", "18f", 0.0484, 0.2121, 0.6344]], "relaxed_in": "r²SCAN", "starting_structure": "a guess, made by putting other elements into another crystal's structure, with its cell estimated from like compounds, by learned potentials and a fit to DFT's volumes"}, "values": {"filled_shells": {"Sb 5s": {"electrons_per_atom": 0.6, "centre_eV": -6.39, "lower_mark_eV": -6.4, "upper_mark_eV": -6.3}, "Sb 5p": {"electrons_per_atom": 0.8, "centre_eV": -3.25, "lower_mark_eV": -3.5, "upper_mark_eV": -1.9}, "F 2p": {"electrons_per_atom": 5.6, "centre_eV": -1.16, "lower_mark_eV": -3.5, "upper_mark_eV": -0.1}}, "shares_within_0.3_eV_of_the_valence_band_top_percent": {"F 2p": 96, "the rest": 3}, "shares_within_0.3_eV_of_the_conduction_band_bottom_percent": {"Sb 5s": 35, "F 2p": 29, "the rest": 36}, "shares_of_the_highest_filled_state_percent": {"F 2p": 90, "the rest": 10}, "shares_of_the_lowest_empty_state_percent": {"Sb 5s": 31, "F 2p": 26, "the rest": 42}}, "ground_state": {"method": "r²SCAN", "program": "our DFT code", "energy_above_hull_meV_per_atom": 0, "magnetic_order": "none"}, "run_times": {"this_property": ["Our DFT code, r²SCAN single point with density of states (8 atoms, 5×5×5 k-mesh, 11×11×11 k-mesh for the density of states): 10 s on 16 vCPUs (Intel Xeon)."]}}